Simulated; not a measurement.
{"formula": "Gd2Sc2Tl2O", "space_group": "I4/mmm", "property": "Bader charges", "method": {"name": "r²SCAN, with Bader's analysis of the density", "program": "our DFT code", "known_error": "In our tests on over 100 crystals, our DFT code's and VASP's mean charges of an element differed by 0.01 e in the median, and by about 0.3 e at most, in perchlorates, where our DFT code's match a calculation with all the electrons."}, "notes": ["A Bader charge is not an oxidation state: in a salt it's usually smaller, and in an alloy it also counts how the atoms share the space.", "Our own script averages the atoms' charges, and gives any maximum of the density on a bond between two like atoms of a non-metal or metalloid to those atoms.", "Electrons between the atoms, as in an electride, count as an atom's unless the density has a maximum there.", "The values leave out spin–orbit coupling.", "The remaining notes are on the crystal's structure and ground state.", "r²SCAN can choose the wrong magnetic order in a metal."], "values": {"mean_charges_e": {"Gd": 1.51, "Sc": 1.51, "Tl": -2.25, "O": -1.53}, "mean_basin_volumes_Å3": {"Gd": 20.5, "Sc": 11.8, "Tl": 40.5, "O": 13.2}}, "structure": {"cell": {"a": 4.44, "c": 16.108}, "sites": [["Gd", "4e", 0, 0, 0.1665], ["Sc", "4c", 0, 0.5, 0], ["Tl", "4e", 0, 0, 0.3678], ["O", "2a", 0, 0, 0]], "relaxed_in": "r²SCAN", "starting_structure": "a guess, made by putting other elements into another crystal's structure, and relaxing or resizing it with learned potentials"}, "ground_state": {"method": "r²SCAN", "program": "our DFT code", "energy_above_hull_meV_per_atom": 0, "magnetic_order": "antiferromagnetic"}, "run_times": {"this_property": ["Our DFT code, r²SCAN single point with Bader charges (28 atoms, 144 k-points, spin-polarised): 1.7 min on 16 vCPUs (Intel Xeon)."]}}